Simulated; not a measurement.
{"material": "P2₁/m Zn₃Mo₂O₉(001) on R-3m RbTbSe₂(10-14)", "family": "junctions of semiconductors and insulators", "design": {"substrate": "RbTbSe2", "film": "Zn3Mo2O9", "fit": 1}, "method": "One abrupt interface between two stoichiometric slabs in vacuum, at 0 K, with the film strained to the substrate. Indices are on the axes of each space group's standard setting. Each crystal was relaxed beforehand in r²SCAN+rVV10 in VASP. The learned potential PET-MAD ranked its faces and endings, and with D3 chose the arrangement, and but for magnetic metals and some other magnets set the film's thinning and inner displacements and each slab's far face, which DFT holds as they are. r²SCAN+rVV10 in our DFT code (PAW, 480 eV, dipole correction) relaxed up to 6 Å on each side of the interface, and the same atoms of each slab alone, for up to three pairs of endings. The values are those of the pair with the highest work of separation less the cost of its two cuts, which is the potential's less what the bare slabs gain in DFT. Band edges are those of the unstrained bulk crystals in HSE06, plus any spin–orbit shift from r²SCAN in VASP, lined up by the atoms' potentials in each slab's middle, and followed to the interface along any field there.", "check_against_measurements": {"summary": "The valence offsets were compared with published measurements on 103 pairs, whatever face was measured, and the conduction offsets on 40, many of them derived from measured gaps. They were 0.91 and 0.93 eV off (root mean square). Half of the valence offsets were within 0.38 eV, but 19 missed by over 1 eV, and the worst by 3.9 eV. Sorted afterwards, those with a face that is said to be made neutral by a partly filled plane, or with a warning of a field, did no better than predicting no change, and those with a gap of over 6 eV were about 1.2 eV off. The work and the dipole are unchecked. About a fifth of the library was added after this comparison: most of its magnets, ordered alloys and semimetals, every crystal of over 24 atoms, and those with Pr, Nd or a noble gas.", "properties": {"valence offset": {"bar": "missed, with a mean error in a change of 0.92 eV, against a bar of 0.35 and 1.76 for predicting no change", "least_change_taken_as_resolved": "0.95 eV"}, "conduction offset": {"bar": "missed, with a mean error in a change of 0.70 eV, against a bar of 0.35 and 1.42 for predicting no change", "least_change_taken_as_resolved": "0.95 eV"}}}, "known_limit": "Where our DFT code holds a lanthanide's 4f shell in the core, it uses pslibrary's PAW files with an added f projector. That projector was set by agreement with VASP, so a repeat in VASP isn't wholly independent.", "warnings": ["The 4f electrons of Tb are held in the core, as for a trivalent atom, by pslibrary's PAW files with an added f projector that was set by agreement with VASP.", "Only those faces of Zn₃Mo₂O₉ that have small cells were tried, so it may have one of lower energy.", "Nothing tests how far the two crystals would react in time, or whether this interface could be grown. Other faces, endings or oxygen contents can give very different values."], "caution": "Some of these results are doubtful; see the notes after them.", "substrate": {"formula": "RbTbSe2", "space_group": "R-3m", "lattice_lengths_A": [4.215, 4.215, 23.7], "face": "(10-14)", "cells_in_the_ending": 1, "outer_planes_before_relaxing": "RbTbSe, Se at 0.4 Å", "on_the_relaxed_bare_face": "each element's outermost atom lies at a depth of 0.0 Å for Rb, 0.0 Å for Se and 0.5 Å for Tb", "hse06_gap_eV": 2.54, "r2scan_rvv10_gap_without_spin_orbit_coupling_eV": 2.22, "spin_orbit_coupling_included": true, "bare_ionisation_energy_eV": 4.82, "bare_electron_affinity_eV": 2.28}, "film": {"formula": "Zn3Mo2O9", "space_group": "P2_1/m", "lattice_lengths_A": [7.721, 7.091, 8.348], "face": "(001)", "cells_in_the_ending": 1, "outer_planes_before_relaxing": "O, Zn₂O₄ at 0.4 Å, Mo₂O at 0.9 Å, O₂ at 2.4 Å", "on_the_relaxed_bare_face": "each element's outermost atom lies at a depth of 0.0 Å for O, 0.5 Å for Zn and 0.8 Å for Mo", "note": "The lattice lengths are the unstrained crystal's, and the bare levels the strained film's.", "hse06_gap_eV": 4.4, "r2scan_rvv10_gap_without_spin_orbit_coupling_eV": 3.17, "spin_orbit_coupling_included": true, "bare_ionisation_energy_eV": 7.64, "bare_electron_affinity_eV": 3.23}, "fit": "3 cells of Zn₃Mo₂O₉(001) on 4 of RbTbSe₂(10-14), with [1-10] along [3-2-1-1], in 156.4 Å² and 348 atoms; the film is strained by −0.5% and −4.3% in the plane and +2.9% along its normal", "values": {"valence_offset_eV": -2.4, "conduction_offset_eV": -0.54, "work_of_separation_J_per_m2": 0.63, "shortest_distance_across_A": 2.26, "interface_dipole_eV": 0.42, "alignment": "staggered (type II), with the lower conduction edge in Zn₃Mo₂O₉ and the higher valence edge in RbTbSe₂"}, "standard_errors": {}, "definitions": {"valence_offset_eV": "The film's valence edge less the substrate's.", "conduction_offset_eV": "The film's conduction edge less the substrate's.", "work_of_separation_J_per_m2": "The energy to part the interface into two relaxed slabs, with the film still strained.", "shortest_distance_across_A": "The shortest distance between an atom of the substrate and one of the film.", "interface_dipole_eV": "How far joining raises the film's levels against the substrate's, from where a common vacuum level puts them."}, "search": ["the learned potential PET-MAD, with D3's dispersion, relaxed 48 placings of 3 pairs of endings, and has a work of separation of 0.67 J/m² for this one", "RbTbSe₂ ends, before relaxing and in one cell of its face, in RbTbSe, Se at 0.4 Å", "Zn₃Mo₂O₉ ends, before relaxing and in one cell of its face, in O, Zn₂O₄ at 0.4 Å, Mo₂O at 0.9 Å, O₂ at 2.4 Å", "the potential has no spin, and was given Y in place of Tb"], "other_endings": ["in the same DFT with Zn₃Mo₂O₉ ending in Zn₂O₂, O at 1.2 Å, Zn₂O₄ at 1.6 Å, Mo₂O at 2.1 Å, which ranks 0.14 J/m² behind: valence offset −2.43 eV, conduction offset −0.57 eV, dipole +0.05 eV and work of separation 0.49 J/m², with a bare ionisation energy of 7.30 eV for Zn₃Mo₂O₉ and O–Tb nearest across (its joined cell's furthest atom, of O, moved 1.41 Å; less sure, for a rearranged joined cell)", "in the same DFT with Zn₃Mo₂O₉ ending in O₂, Mo₂O at 1.9 Å, Zn₂O₄ at 2.4 Å, O at 2.8 Å (the cut goes through a plane of O₃, and leaves it partly filled, with O₂), which ranks 0.19 J/m² behind: valence offset −3.11 eV, conduction offset −1.24 eV, dipole +0.95 eV and work of separation 0.41 J/m², with a bare ionisation energy of 8.88 eV for Zn₃Mo₂O₉ and O–Tb nearest across (its joined cell's furthest atom, of Zn, moved 1.22 Å; less sure, for a rearranged joined cell)"], "bonding": "shortest distance across 2.26 Å (O–Tb, the film's atom first); contacts within 1.17 times their covalent radii and 0.7 Å of both atoms' shortest: O–Tb 2.6 per nm² at 2.26–2.40 Å, Zn–Se 1.9 per nm² at 2.35–2.72 Å, O–Rb 4.5 per nm² at 2.76–3.34 Å, Zn–Rb 1.3 per nm² at 3.20–3.51 Å, Mo–Rb 0.6 per nm² at 3.65 Å", "structure": {"cell_A": [[4.215, 9.279, 0.0], [-12.645, 9.279, 0.0], [0.0, 0.0, 53.76]], "symbols": "Se Rb Tb Se Se Rb Tb Se Se Rb Tb Se Se Rb Tb Se Se Rb Tb Se Se Rb Tb Se Se Rb Tb Se Se Rb Tb Se Se Rb Tb Se Se Rb Tb Se Se Rb Tb Se Se Rb Tb Se Se Rb Tb Se Se Rb Tb Se Se Rb Tb Se Se Rb Tb Se Se Rb Tb Se Se Rb Tb Se Se Rb Tb Se Se Rb Tb Se Se Rb Tb Se Se Rb Tb Se Se Rb Tb Se Se Rb Tb Se O Zn Zn O O O O Zn O O Zn O Mo Mo O O O O Mo Mo O Zn O O Zn O O O O Zn Zn O O O O Zn O O Zn O Mo Mo O O O O Mo Mo O Zn O O Zn O O O O Zn Zn O O O O Zn O O Zn O Mo Mo O O O O Mo Mo O Zn O O Zn O O O O Zn Zn O O O O Zn O O Zn O Mo Mo O O O O Mo Mo O Zn O O Zn O O O O Zn Zn O O O O Zn O O Zn O Mo Mo O O O O Mo Mo O Zn O O Zn O O O O Zn Zn O O O O Zn O O Zn O Mo Mo O O O O Mo Mo O Zn O O Zn O O O O Zn Zn O O O O Zn O O Zn O Mo Mo O O O O Mo Mo O Zn O O Zn O O O O Zn Zn O O O O Zn O O Zn O Mo Mo O O O O Mo Mo O Zn O O Zn O O O O Zn Zn O O O O Zn O O Zn O Mo Mo O O O O Mo Mo O Zn O O Zn O O O", "substrate_atoms": 96, "positions_from_the_learned_potential_A": [[-8.43, 11.7, 6.98], [-10.53, 8.93, 6.97], [-6.32, 13.5, 7.46], [-8.43, 6.23, 7.43], [-6.32, 13.58, 10.22], [-4.21, 10.86, 10.29], [-8.43, 6.3, 10.31], [-10.54, 8.23, 10.52], [-8.43, 15.48, 13.21], [-6.32, 12.81, 13.43], [-10.54, 8.17, 13.43], [-4.22, 10.14, 13.64], [-10.54, 8.12, 16.32], [-4.22, 14.73, 16.54], [-4.22, 10.09, 16.54], [-6.32, 12.06, 16.75], [-8.44, 10.01, 19.4], [-6.32, 16.62, 19.53], [-6.33, 11.96, 19.65], [-4.2, 13.93, 19.79], [-6.37, 11.87, 22.45], [-8.58, 9.27, 23.12], [-8.39, 13.97, 22.6], [-6.31, 15.81, 22.61], [-4.21, 11.7, 6.98], [-6.32, 8.93, 6.97], [-2.11, 13.5, 7.46], [-4.22, 6.23, 7.43], [-2.11, 13.58, 10.22], [0.0, 10.86, 10.29], [-4.22, 6.3, 10.31], [-6.32, 8.23, 10.52], [-8.43, 6.2, 13.21], [-2.11, 12.81, 13.43], [-6.32, 8.17, 13.43], [-0.0, 10.14, 13.64], [-6.32, 8.12, 16.32], [-4.22, 5.45, 16.54], [0.0, 10.09, 16.54], [-2.11, 12.06, 16.75], [-4.19, 10.01, 19.41], [-6.37, 7.38, 19.75], [-2.09, 12.01, 19.68], [-4.21, 4.75, 19.92], [-2.12, 11.95, 22.5], [-4.3, 9.29, 22.86], [-4.32, 13.84, 22.67], [-6.4, 6.48, 23.08], [0.0, 2.42, 6.98], [2.11, 8.93, 6.97], [-10.54, 13.5, 7.46], [-8.43, 15.5, 7.43], [-10.54, 13.58, 10.22], [-8.43, 10.86, 10.29], [-8.43, 15.58, 10.31], [2.11, 8.23, 10.52], [0.0, 6.2, 13.21], [-10.54, 12.81, 13.43], [2.11, 8.17, 13.43], [-8.43, 10.14, 13.64], [2.11, 8.12, 16.32], [-8.43, 14.73, 16.54], [-8.43, 10.09, 16.54], [-10.54, 12.06, 16.75], [-0.0, 0.75, 19.39], [2.11, 7.34, 19.69], [-10.54, 11.99, 19.67], [-8.43, 13.92, 19.74], [-10.45, 11.92, 22.5], [4.14, 9.18, 22.76], [0.08, 4.44, 22.85], [2.09, 6.48, 22.92], [0.0, 11.7, 6.98], [-2.1, 8.93, 6.97], [-2.11, 4.23, 7.46], [-0.0, 6.23, 7.43], [-2.11, 4.3, 10.22], [0.0, 1.59, 10.29], [-0.0, 6.3, 10.31], [-2.11, 8.23, 10.52], [-4.22, 6.2, 13.21], [-2.11, 3.53, 13.43], [-2.11, 8.17, 13.43], [-0.0, 0.87, 13.64], [-2.11, 8.12, 16.32], [0.0, 5.45, 16.54], [-0.0, 0.81, 16.54], [-2.11, 2.78, 16.75], [0.01, 10.04, 19.41], [-2.05, 7.38, 19.82], [-2.1, 2.76, 19.64], [0.0, 4.68, 19.89], [-2.12, 2.62, 22.38], [0.03, 9.33, 22.97], [-4.15, 4.52, 22.87], [-1.91, 6.45, 23.41], [3.17, 7.54, 46.79], [-8.16, 15.55, 46.62], [-6.75, 12.45, 46.63], [-6.83, 14.28, 46.68], [0.3, 6.27, 45.52], [-8.36, 12.07, 45.21], [-9.5, 14.61, 45.19], [2.06, 7.04, 45.22], [-12.36, 9.65, 45.01], [-7.0, 16.38, 44.96], [-5.95, 14.66, 44.94], [-4.17, 15.42, 44.74], [-10.88, 8.79, 44.54], [-9.62, 13.03, 44.41], [2.14, 7.09, 43.22], [-6.5, 14.39, 43.03], [-10.53, 8.98, 42.84], [-9.38, 13.13, 42.69], [2.37, 7.18, 41.49], [-6.15, 14.56, 41.33], [-8.71, 17.18, 41.17], [-11.14, 8.66, 40.98], [-4.68, 13.72, 40.86], [-5.82, 16.24, 40.87], [-9.26, 13.2, 40.72], [1.11, 8.13, 40.68], [2.23, 5.6, 40.7], [-7.5, 13.95, 40.37], [-10.35, 9.0, 39.2], [0.93, 4.69, 39.14], [-10.31, 10.88, 39.14], [-10.28, 12.75, 39.09], [-8.92, 17.09, 37.92], [-4.88, 13.62, 37.61], [-6.0, 16.15, 37.58], [-11.36, 8.56, 37.56], [0.91, 8.03, 37.43], [2.05, 5.51, 37.41], [-9.49, 13.09, 37.31], [-7.7, 13.84, 37.12], [2.39, 7.19, 36.96], [-6.13, 14.57, 36.8], [-11.25, 8.61, 35.59], [-10.02, 12.84, 35.41], [2.72, 7.35, 35.24], [-5.89, 14.67, 35.07], [-11.01, 8.72, 33.86], [-9.69, 13.0, 33.7], [0.39, 6.35, 33.54], [2.18, 7.1, 33.35], [-8.22, 12.16, 33.23], [-9.36, 14.69, 33.24], [-5.78, 14.73, 33.09], [-12.27, 9.67, 33.05], [-6.93, 16.41, 33.07], [-11.04, 12.39, 32.74], [2.97, 7.44, 31.57], [-8.24, 15.51, 31.51], [-6.83, 12.41, 31.51], [-6.8, 14.28, 31.46], [0.18, 6.26, 30.29], [-8.56, 11.98, 30.27], [-9.52, 14.6, 29.97], [1.94, 6.97, 30.0], [0.11, 0.32, 29.77], [-7.06, 16.31, 29.6], [-5.97, 14.67, 29.65], [-4.16, 15.32, 29.33], [-11.01, 8.78, 29.35], [-9.63, 12.96, 29.3], [2.09, 7.1, 28.01], [-6.36, 14.45, 27.29], [-10.67, 9.13, 27.67], [-8.96, 12.94, 27.67], [2.16, 6.86, 26.28], [-6.33, 14.76, 25.6], [-8.93, 16.85, 25.83], [-11.49, 8.6, 26.04], [-4.93, 13.83, 24.92], [-6.02, 16.51, 25.58], [-9.33, 12.99, 25.77], [0.69, 7.76, 25.65], [2.02, 5.12, 26.0], [-7.9, 14.07, 24.91], [-3.85, 4.44, 46.79], [-2.54, 3.18, 46.62], [3.08, 9.36, 46.63], [-1.21, 1.91, 46.68], [-2.51, 12.46, 45.52], [1.48, 8.98, 45.21], [0.33, 11.52, 45.19], [-4.96, 3.95, 45.22], [-2.52, 6.56, 45.01], [-1.38, 4.01, 44.96], [-0.33, 2.29, 44.94], [-11.2, 12.33, 44.74], [-1.04, 5.7, 44.54], [0.21, 9.93, 44.41], [-4.89, 4.0, 43.22], [-0.88, 2.02, 43.03], [-0.69, 5.89, 42.84], [0.46, 10.03, 42.69], [-4.66, 4.09, 41.49], [-0.53, 2.19, 41.33], [-3.09, 4.81, 41.17], [-1.31, 5.57, 40.98], [-11.7, 10.62, 40.86], [-0.2, 3.87, 40.87], [0.57, 10.1, 40.72], [-5.91, 5.04, 40.68], [-0.58, 11.78, 40.7], [-1.88, 1.58, 40.37], [-0.51, 5.91, 39.2], [-1.88, 10.88, 39.14], [-0.48, 7.78, 39.14], [-0.45, 9.66, 39.09], [-3.3, 4.72, 37.92], [-11.9, 10.53, 37.61], [-0.38, 3.78, 37.58], [-1.53, 5.46, 37.56], [-6.12, 4.94, 37.43], [-0.76, 11.69, 37.41], [0.35, 10.0, 37.31], [2.13, 10.75, 37.12], [-4.64, 4.1, 36.96], [-0.51, 2.19, 36.8], [-1.42, 5.52, 35.59], [-0.19, 9.75, 35.41], [-4.31, 4.26, 35.24], [-0.27, 2.3, 35.07], [-1.18, 5.62, 33.86], [0.14, 9.91, 33.7], [-2.42, 12.53, 33.54], [-4.85, 4.01, 33.35], [1.62, 9.06, 33.23], [0.48, 11.59, 33.24], [-0.16, 2.36, 33.09], [-2.43, 6.57, 33.05], [-1.31, 4.04, 33.07], [-1.2, 9.29, 32.74], [-4.06, 4.35, 31.57], [-2.62, 3.13, 31.51], [3.0, 9.32, 31.51], [-1.18, 1.91, 31.46], [-2.63, 12.44, 30.29], [1.14, 8.83, 30.42], [0.2, 11.47, 30.19], [-5.06, 3.9, 29.88], [-2.59, 6.56, 29.63], [-1.49, 4.0, 29.65], [-0.41, 2.29, 29.62], [1.36, 3.08, 29.35], [-1.12, 5.68, 29.22], [0.12, 9.88, 29.45], [-4.81, 3.68, 27.86], [-0.63, 2.24, 27.54], [-0.8, 5.86, 27.47], [0.95, 9.97, 27.91], [-0.95, 12.67, 26.16], [-0.66, 2.08, 25.81], [-4.05, 4.27, 25.07], [-1.12, 6.63, 25.67], [-11.99, 10.27, 25.28], [-0.38, 3.63, 24.98], [0.45, 9.62, 26.13], [-2.55, 13.23, 25.73], [-0.85, 10.95, 25.73], [2.05, 10.54, 25.34], [-6.66, 10.63, 46.79], [-5.35, 9.36, 46.62], [-3.94, 6.27, 46.63], [-4.02, 8.1, 46.68], [-9.54, 9.36, 45.52], [-5.55, 5.89, 45.21], [-6.69, 8.43, 45.19], [-7.77, 10.14, 45.22], [-5.33, 12.74, 45.01], [-4.19, 10.2, 44.96], [-3.14, 8.47, 44.94], [-1.36, 9.24, 44.74], [-3.85, 11.89, 44.54], [-6.81, 6.84, 44.41], [-7.7, 10.18, 43.22], [-3.69, 8.21, 43.03], [-3.5, 12.08, 42.84], [-6.57, 6.94, 42.69], [-7.47, 10.28, 41.49], [-3.34, 8.38, 41.33], [-5.9, 11.0, 41.17], [-4.12, 11.75, 40.98], [-1.86, 7.53, 40.86], [-3.01, 10.06, 40.87], [-6.45, 7.01, 40.72], [-8.72, 11.23, 40.68], [-7.61, 8.69, 40.7], [-4.69, 7.76, 40.37], [-3.32, 12.1, 39.2], [-8.91, 7.79, 39.14], [-3.29, 13.97, 39.14], [-7.47, 6.56, 39.09], [-6.11, 10.91, 37.92], [-2.07, 7.44, 37.61], [-3.19, 9.97, 37.58], [-4.34, 11.65, 37.56], [-8.93, 11.12, 37.43], [-7.78, 8.6, 37.41], [-6.68, 6.9, 37.31], [-4.89, 7.65, 37.12], [-7.45, 10.28, 36.96], [-3.32, 8.38, 36.8], [-4.23, 11.7, 35.59], [-7.21, 6.66, 35.41], [-7.12, 10.45, 35.24], [-3.08, 8.49, 35.07], [-3.99, 11.81, 33.86], [-6.88, 6.82, 33.7], [-9.44, 9.44, 33.54], [-7.66, 10.19, 33.35], [-5.41, 5.97, 33.23], [-6.55, 8.5, 33.24], [-2.97, 8.54, 33.09], [-5.24, 12.76, 33.05], [-4.12, 10.22, 33.07], [-8.23, 6.2, 32.74], [-6.86, 10.54, 31.57], [-5.43, 9.32, 31.51], [-4.02, 6.22, 31.51], [-3.99, 8.1, 31.46], [-9.65, 9.35, 30.29], [-5.51, 5.84, 29.71], [-6.73, 8.34, 29.81], [-7.85, 10.04, 29.98], [-5.55, 12.76, 29.65], [-4.35, 10.24, 30.01], [-3.25, 8.49, 29.7], [-1.54, 9.3, 29.28], [-4.02, 11.85, 29.41], [-6.82, 6.78, 28.97], [-7.78, 10.15, 28.02], [-4.19, 8.64, 27.95], [-3.57, 11.78, 27.72], [-6.66, 6.83, 27.21], [-7.43, 10.53, 26.35], [-3.54, 8.76, 26.32], [-6.16, 11.73, 26.29], [-4.25, 12.16, 25.9], [-1.81, 8.38, 26.33], [-3.83, 10.28, 25.43], [-6.32, 7.15, 25.34], [-8.87, 11.14, 25.48], [-6.91, 9.08, 25.46], [-4.35, 7.52, 25.39]], "relaxed_positions_A": [[-8.43, 11.7, 6.98], [-10.53, 8.93, 6.97], [-6.32, 13.5, 7.46], [-8.43, 6.23, 7.43], [-6.32, 13.58, 10.22], [-4.21, 10.86, 10.29], [-8.43, 6.3, 10.31], [-10.54, 8.23, 10.52], [-8.43, 15.48, 13.21], [-6.32, 12.81, 13.43], [-10.54, 8.17, 13.43], [-4.22, 10.14, 13.64], [-10.54, 8.12, 16.32], [-4.22, 14.73, 16.54], [-4.22, 10.09, 16.54], [-6.32, 12.06, 16.75], [-8.45, 10.04, 19.45], [-6.31, 16.65, 19.52], [-6.31, 11.99, 19.64], [-4.21, 13.97, 19.81], [-6.37, 11.97, 22.48], [-8.46, 9.34, 22.98], [-8.35, 14.12, 22.58], [-6.28, 15.96, 22.67], [-4.21, 11.7, 6.98], [-6.32, 8.93, 6.97], [-2.11, 13.5, 7.46], [-4.22, 6.23, 7.43], [-2.11, 13.58, 10.22], [0.0, 10.86, 10.29], [-4.22, 6.3, 10.31], [-6.32, 8.23, 10.52], [-8.43, 6.2, 13.21], [-2.11, 12.81, 13.43], [-6.32, 8.17, 13.43], [0.0, 10.14, 13.64], [-6.32, 8.12, 16.32], [-4.22, 5.45, 16.54], [0.0, 10.09, 16.54], [-2.11, 12.06, 16.75], [-4.19, 10.02, 19.43], [-6.36, 7.4, 19.69], [-2.09, 12.02, 19.66], [-4.2, 4.77, 19.91], [-2.14, 11.99, 22.53], [-4.31, 9.32, 22.81], [-4.32, 13.92, 22.67], [-6.38, 6.52, 23.04], [0.0, 2.42, 6.98], [2.11, 8.93, 6.97], [-10.54, 13.5, 7.46], [-8.43, 15.5, 7.43], [-10.54, 13.58, 10.22], [-8.43, 10.86, 10.29], [-8.43, 15.58, 10.31], [2.11, 8.23, 10.52], [0.0, 6.2, 13.21], [-10.54, 12.81, 13.43], [2.11, 8.17, 13.43], [-8.43, 10.14, 13.64], [2.11, 8.12, 16.32], [-8.43, 14.73, 16.54], [-8.43, 10.09, 16.54], [-10.54, 12.06, 16.75], [0.03, 0.79, 19.43], [2.11, 7.39, 19.65], [-10.52, 12.01, 19.63], [-8.43, 13.96, 19.75], [-10.37, 12.07, 22.83], [4.13, 9.27, 22.72], [0.06, 4.53, 22.87], [2.09, 6.59, 22.91], [0.0, 11.7, 6.98], [-2.1, 8.93, 6.97], [-2.11, 4.23, 7.46], [-0.0, 6.23, 7.43], [-2.11, 4.3, 10.22], [0.0, 1.59, 10.29], [-0.0, 6.3, 10.31], [-2.11, 8.23, 10.52], [-4.22, 6.2, 13.21], [-2.11, 3.53, 13.43], [-2.11, 8.17, 13.43], [0.0, 0.87, 13.64], [-2.11, 8.12, 16.32], [0.0, 5.45, 16.54], [0.0, 0.81, 16.54], [-2.11, 2.78, 16.75], [0.01, 10.06, 19.43], [-2.05, 7.39, 19.77], [-2.1, 2.77, 19.62], [0.04, 4.68, 19.95], [-2.12, 2.68, 22.4], [0.02, 9.38, 22.87], [-4.17, 4.56, 22.82], [-1.94, 6.51, 23.39], [3.17, 7.5, 46.7], [-8.17, 15.51, 46.53], [-6.76, 12.41, 46.55], [-6.84, 14.24, 46.59], [0.29, 6.23, 45.43], [-8.36, 12.04, 45.12], [-9.51, 14.58, 45.1], [2.06, 7.01, 45.14], [-12.36, 9.61, 44.92], [-7.0, 16.35, 44.87], [-5.96, 14.62, 44.86], [-4.18, 15.38, 44.65], [-10.88, 8.75, 44.45], [-9.63, 12.99, 44.33], [2.13, 7.05, 43.13], [-6.5, 14.36, 42.94], [-10.53, 8.95, 42.75], [-9.39, 13.09, 42.6], [2.36, 7.15, 41.4], [-6.16, 14.53, 41.24], [-8.72, 17.15, 41.09], [-11.15, 8.62, 40.89], [-4.68, 13.68, 40.77], [-5.82, 16.21, 40.79], [-9.27, 13.16, 40.64], [1.1, 8.1, 40.59], [2.22, 5.56, 40.61], [-7.5, 13.91, 40.28], [-10.35, 8.97, 39.11], [0.92, 4.66, 39.05], [-10.32, 10.84, 39.06], [-10.29, 12.71, 39.0], [-8.93, 17.06, 37.83], [-4.88, 13.59, 37.52], [-6.01, 16.12, 37.5], [-11.37, 8.52, 37.47], [0.9, 7.99, 37.34], [2.05, 5.47, 37.33], [-9.49, 13.05, 37.22], [-7.71, 13.8, 37.03], [2.38, 7.15, 36.87], [-6.14, 14.53, 36.71], [-11.26, 8.57, 35.5], [-10.03, 12.8, 35.33], [2.71, 7.32, 35.16], [-5.9, 14.64, 34.98], [-11.02, 8.68, 33.77], [-9.7, 12.97, 33.61], [0.39, 6.31, 33.46], [2.17, 7.06, 33.26], [-8.22, 12.12, 33.14], [-9.37, 14.65, 33.16], [-5.79, 14.69, 33.01], [-12.27, 9.63, 32.96], [-6.94, 16.37, 32.98], [-11.05, 12.35, 32.65], [2.96, 7.41, 31.48], [-8.24, 15.47, 31.42], [-6.84, 12.37, 31.43], [-6.81, 14.25, 31.37], [0.18, 6.22, 30.2], [-8.43, 11.98, 29.98], [-9.48, 14.57, 29.76], [1.96, 6.92, 29.86], [0.09, 0.27, 29.72], [-7.09, 16.29, 29.56], [-6.03, 14.6, 29.48], [-4.19, 15.3, 29.26], [-11.03, 8.74, 29.28], [-9.65, 12.92, 29.11], [2.04, 7.03, 27.88], [-6.47, 14.26, 27.45], [-10.71, 9.09, 27.6], [-9.31, 12.82, 27.4], [2.12, 6.84, 26.14], [-6.41, 14.58, 25.74], [-8.97, 16.85, 25.75], [-11.49, 8.54, 25.92], [-4.98, 13.79, 24.96], [-6.13, 16.31, 25.73], [-9.6, 12.8, 25.33], [0.64, 7.77, 25.57], [1.95, 5.12, 25.8], [-7.94, 14.0, 24.94], [-3.86, 4.4, 46.7], [-2.55, 3.14, 46.53], [3.08, 9.32, 46.55], [-1.22, 1.87, 46.59], [-2.52, 12.42, 45.43], [1.47, 8.94, 45.12], [0.32, 11.48, 45.1], [-4.97, 3.91, 45.14], [-2.53, 6.52, 44.92], [-1.38, 3.97, 44.87], [-0.34, 2.25, 44.86], [-11.2, 12.29, 44.65], [-1.05, 5.66, 44.45], [0.21, 9.9, 44.33], [-4.9, 3.96, 43.13], [-0.88, 1.98, 42.94], [-0.7, 5.85, 42.75], [0.45, 10.0, 42.6], [-4.67, 4.05, 41.4], [-0.54, 2.15, 41.24], [-3.1, 4.78, 41.09], [-1.31, 5.53, 40.89], [-11.71, 10.59, 40.77], [-0.2, 3.84, 40.79], [0.56, 10.07, 40.64], [-5.92, 5.0, 40.59], [-0.59, 11.75, 40.61], [-1.88, 1.54, 40.28], [-0.52, 5.87, 39.11], [-1.89, 10.84, 39.05], [-0.49, 7.75, 39.06], [-0.45, 9.62, 39.0], [-3.31, 4.68, 37.83], [-11.91, 10.49, 37.52], [-0.39, 3.74, 37.5], [-1.53, 5.43, 37.47], [-6.12, 4.9, 37.34], [-0.76, 11.66, 37.33], [0.34, 9.96, 37.22], [2.13, 10.71, 37.03], [-4.65, 4.06, 36.87], [-0.52, 2.16, 36.71], [-1.43, 5.48, 35.5], [-0.2, 9.71, 35.33], [-4.31, 4.22, 35.16], [-0.28, 2.26, 34.98], [-1.18, 5.59, 33.77], [0.13, 9.87, 33.61], [-2.42, 12.49, 33.46], [-4.86, 3.97, 33.26], [1.61, 9.03, 33.14], [0.47, 11.55, 33.16], [-0.17, 2.32, 33.01], [-2.44, 6.54, 32.96], [-1.32, 4.0, 32.98], [-1.21, 9.26, 32.65], [-4.06, 4.31, 31.48], [-2.62, 3.1, 31.42], [3.0, 9.28, 31.43], [-1.19, 1.87, 31.37], [-2.63, 12.4, 30.2], [1.16, 8.78, 30.32], [0.18, 11.41, 30.15], [-5.06, 3.85, 29.79], [-2.63, 6.52, 29.6], [-1.52, 3.96, 29.61], [-0.4, 2.26, 29.54], [1.38, 3.02, 29.44], [-1.15, 5.65, 29.17], [0.11, 9.83, 29.39], [-4.78, 3.67, 27.82], [-0.64, 2.2, 27.53], [-0.84, 5.83, 27.43], [0.9, 9.95, 27.84], [-0.96, 12.69, 26.12], [-0.67, 2.05, 25.79], [-4.07, 4.31, 25.06], [-1.14, 6.66, 25.63], [-11.99, 10.25, 25.26], [-0.42, 3.6, 24.99], [0.4, 9.62, 26.04], [-2.57, 13.27, 25.75], [-0.87, 10.97, 25.67], [2.04, 10.52, 25.3], [-6.67, 10.59, 46.7], [-5.36, 9.32, 46.53], [-3.95, 6.23, 46.55], [-4.03, 8.06, 46.59], [-9.54, 9.33, 45.43], [-5.55, 5.85, 45.12], [-6.7, 8.39, 45.1], [-7.78, 10.1, 45.14], [-5.34, 12.7, 44.92], [-4.19, 10.16, 44.87], [-3.15, 8.44, 44.86], [-1.37, 9.2, 44.65], [-3.86, 11.85, 44.45], [-6.82, 6.8, 44.33], [-7.71, 10.15, 43.13], [-3.69, 8.17, 42.94], [-3.51, 12.04, 42.75], [-6.58, 6.9, 42.6], [-7.48, 10.24, 41.4], [-3.35, 8.34, 41.24], [-5.91, 10.96, 41.09], [-4.12, 11.72, 40.89], [-1.87, 7.49, 40.77], [-3.01, 10.02, 40.79], [-6.46, 6.97, 40.64], [-8.73, 11.19, 40.59], [-7.61, 8.65, 40.61], [-4.69, 7.72, 40.28], [-3.33, 12.06, 39.11], [-8.91, 7.75, 39.05], [-3.3, 13.93, 39.06], [-7.48, 6.53, 39.0], [-6.12, 10.87, 37.83], [-2.07, 7.4, 37.52], [-3.2, 9.93, 37.5], [-4.34, 11.61, 37.47], [-8.93, 11.09, 37.34], [-7.79, 8.56, 37.33], [-6.68, 6.87, 37.22], [-4.9, 7.62, 37.03], [-7.46, 10.25, 36.87], [-3.33, 8.34, 36.71], [-4.24, 11.67, 35.5], [-7.22, 6.62, 35.33], [-7.12, 10.41, 35.16], [-3.09, 8.45, 34.98], [-3.99, 11.77, 33.77], [-6.89, 6.78, 33.61], [-9.45, 9.4, 33.46], [-7.67, 10.16, 33.26], [-5.41, 5.93, 33.14], [-6.56, 8.46, 33.16], [-2.98, 8.51, 33.01], [-5.25, 12.72, 32.96], [-4.13, 10.19, 32.98], [-8.24, 6.16, 32.65], [-6.87, 10.5, 31.48], [-5.43, 9.28, 31.42], [-4.03, 6.19, 31.43], [-4.0, 8.06, 31.37], [-9.66, 9.31, 30.2], [-5.55, 5.79, 29.69], [-6.74, 8.3, 29.81], [-7.86, 10.01, 29.87], [-5.53, 12.69, 29.63], [-4.33, 10.19, 29.96], [-3.27, 8.45, 29.59], [-1.54, 9.23, 29.24], [-4.02, 11.8, 29.33], [-6.84, 6.75, 28.94], [-7.77, 10.01, 27.93], [-4.26, 8.61, 27.9], [-3.58, 11.69, 27.65], [-6.64, 6.82, 27.19], [-7.39, 10.47, 26.28], [-3.56, 8.74, 26.29], [-6.18, 11.75, 26.27], [-4.24, 12.11, 25.81], [-1.82, 8.39, 26.37], [-3.86, 10.24, 25.37], [-6.29, 7.11, 25.31], [-8.85, 10.99, 25.41], [-6.78, 9.07, 25.38], [-4.3, 7.46, 25.36]], "largest_force_eV_per_A": 0.066}, "notes_on_the_results": {"warnings": ["The joined cell has rearranged, moving an atom of O in Zn₃Mo₂O₉ by 1.3 Å, and another search could end elsewhere.", "The crystals have begun to react or mix, and the values include that. These atoms have lost at least half of their shortest bonds to their own crystal, and are bonded to the other: 2 O of Zn₃Mo₂O₉ (from Zn to Tb)."]}, "run_times": ["structure search with the learned potential PET-MAD and D3 (348 atoms): 1,660 s on 16 vCPUs (AMD EPYC).", "r²SCAN+rVV10 potentials and edges of a bulk crystal in our DFT code, 2 runs (4 to 28 atoms): 6 to 9 s each on 16 vCPUs (AMD EPYC).", "HSE06 band edges of a bulk crystal in our DFT code (4 atoms): 34 s on 16 vCPUs (AMD EPYC).", "HSE06 band edges of a bulk crystal in our DFT code (28 atoms): 12 s on 60 vCPUs (AMD EPYC).", "r²SCAN+rVV10 relaxation of a slab in our DFT code, 3 runs (348 atoms): 1,801 to 2,619 s each on 60 vCPUs (Intel Xeon).", "r²SCAN+rVV10 single point of a slab in our DFT code, 3 runs (348 atoms): 359 to 496 s each on 60 vCPUs (Intel Xeon).", "r²SCAN+rVV10 relaxation of a slab in our DFT code, 4 runs (96 to 252 atoms): 120 to 678 s each on 16 vCPUs (Intel Xeon).", "r²SCAN+rVV10 single point of a slab in our DFT code, 4 runs (96 to 252 atoms): 149 to 407 s each on 16 vCPUs (AMD EPYC, Intel Xeon)."]}